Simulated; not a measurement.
{"series": "Grain boundaries in Ge (diamond): symmetric tilt about [001]", "what_changes": "the tilt angle, which is 0° on (100)", "about": "These values are gathered from the members' own records, and the series may have further members that aren't given here. A pair of members is compared in the methods that have both. The methods disagree on it if two put it in opposite orders, each by more than any stated margin, and it's otherwise too close to tell if one is within that margin. Signs are counted likewise. A percentage is null where the mean size is within the margin. Agreement between methods doesn't show that they're right.", "quantities": [{"quantity": "the boundary's energy, in J/m²", "methods_and_checks": [{"for": ["18.9°, Σ37 (610)[001] symmetric tilt boundary", "28.1°, Σ17 (410)[001] symmetric tilt boundary", "36.9°, Σ5 (310)[001] symmetric tilt boundary", "61.9°, Σ17 (530)[001] symmetric tilt boundary", "67.4°, Σ13 (320)[001] symmetric tilt boundary", "73.7°, Σ25 (430)[001] symmetric tilt boundary"], "about": "DFT at 0 K in the DFT code, on the lowest form that a search with potentials found, but for any that was set aside. r²SCAN relaxed it, and HSE06 and PBEsol are single points, scaled to their own bulk volumes. The parted faces keep the boundary's repeat, with no larger reconstruction, and may keep part of the boundary. A larger repeat or a further search may find a weaker cut. Our energies of semiconductors' boundaries have no lab check, as we found no usable measurement in Si or Ge."}, {"for": ["22.6°, Σ13 (510)[001] symmetric tilt boundary", "43.6°, Σ29 (520)[001] symmetric tilt boundary", "53.1°, Σ5 (210)[001] symmetric tilt boundary"], "about": "DFT at 0 K in the DFT code, on the lowest form that a search with potentials found, but for any that was set aside. r²SCAN relaxed it, and HSE06 and PBEsol are single points, scaled to their own bulk volumes. The parted faces keep the boundary's repeat, or a small multiple of it, with no larger reconstruction, and may keep part of the boundary. A larger repeat or a further search may find a weaker cut. Our energies of semiconductors' boundaries have no lab check, as we found no usable measurement in Si or Ge."}], "members": [{"member": "18.9°, Σ37 (610)[001] symmetric tilt boundary", "note": "The grains are distorted even in their middles (an atom's neighbours lie up to 0.14 Å from their places), so the two boundaries interact. ", "r²SCAN": 0.606, "HSE06": 0.61, "PBEsol": 0.509}, {"member": "22.6°, Σ13 (510)[001] symmetric tilt boundary", "note": "The grains are distorted even in their middles (an atom's neighbours lie up to 0.13 Å from their places), so the two boundaries interact. ", "r²SCAN": 0.614, "HSE06": 0.616, "PBEsol": 0.52}, {"member": "28.1°, Σ17 (410)[001] symmetric tilt boundary", "r²SCAN": 0.572, "HSE06": 0.554, "PBEsol": 0.483}, {"member": "36.9°, Σ5 (310)[001] symmetric tilt boundary", "r²SCAN": 0.327, "HSE06": 0.332, "PBEsol": 0.26}, {"member": "43.6°, Σ29 (520)[001] symmetric tilt boundary", "note": "The grains are distorted even in their middles (an atom's neighbours lie up to 0.14 Å from their places), so the two boundaries interact. ", "r²SCAN": 0.449, "HSE06": 0.431, "PBEsol": 0.372}, {"member": "53.1°, Σ5 (210)[001] symmetric tilt boundary", "r²SCAN": 0.364, "HSE06": 0.347, "PBEsol": 0.299}, {"member": "61.9°, Σ17 (530)[001] symmetric tilt boundary", "r²SCAN": 0.554, "HSE06": 0.562, "PBEsol": 0.468}, {"member": "67.4°, Σ13 (320)[001] symmetric tilt boundary", "r²SCAN": 0.548, "HSE06": 0.536, "PBEsol": 0.46}, {"member": "73.7°, Σ25 (430)[001] symmetric tilt boundary", "note": "The grains are distorted even in their middles (an atom's neighbours lie up to 0.16 Å from their places), so the two boundaries interact. ", "r²SCAN": 0.546, "HSE06": 0.541, "PBEsol": 0.458}], "agreement": {"margin": 0.02, "all methods": {"on_each_member's_sign": {"agree": 9, "disagree": 0}, "on_each_pair's_order": {"agree": 28, "disagree": 0, "too_close_to_tell": 8}}, "HSE06 against r²SCAN": {"on_each_member's_sign": {"agree": 9, "disagree": 0}, "on_each_pair's_order": {"agree": 28, "disagree": 0, "too_close_to_tell": 8}, "mean_difference": -0.00567, "mean_absolute_difference_as_percent_of_the_mean_size": 1.9, "mean_absolute_difference_in_changes_between_members_as_percent_of_their_mean_size": 10.8}, "PBEsol against r²SCAN": {"on_each_member's_sign": {"agree": 9, "disagree": 0}, "on_each_pair's_order": {"agree": 31, "disagree": 0, "too_close_to_tell": 5}, "mean_difference": -0.0834, "mean_absolute_difference_as_percent_of_the_mean_size": 16.4, "mean_absolute_difference_in_changes_between_members_as_percent_of_their_mean_size": 11.0}}}, {"quantity": "the work of separation, in J/m²", "methods_and_checks": [{"for": ["18.9°, Σ37 (610)[001] symmetric tilt boundary", "28.1°, Σ17 (410)[001] symmetric tilt boundary", "36.9°, Σ5 (310)[001] symmetric tilt boundary", "61.9°, Σ17 (530)[001] symmetric tilt boundary", "67.4°, Σ13 (320)[001] symmetric tilt boundary", "73.7°, Σ25 (430)[001] symmetric tilt boundary"], "about": "DFT at 0 K in the DFT code, on the lowest form that a search with potentials found, but for any that was set aside. r²SCAN relaxed it, and HSE06 and PBEsol are single points, scaled to their own bulk volumes. The parted faces keep the boundary's repeat, with no larger reconstruction, and may keep part of the boundary. A larger repeat or a further search may find a weaker cut. Our energies of semiconductors' boundaries have no lab check, as we found no usable measurement in Si or Ge."}, {"for": ["22.6°, Σ13 (510)[001] symmetric tilt boundary", "43.6°, Σ29 (520)[001] symmetric tilt boundary", "53.1°, Σ5 (210)[001] symmetric tilt boundary"], "about": "DFT at 0 K in the DFT code, on the lowest form that a search with potentials found, but for any that was set aside. r²SCAN relaxed it, and HSE06 and PBEsol are single points, scaled to their own bulk volumes. The parted faces keep the boundary's repeat, or a small multiple of it, with no larger reconstruction, and may keep part of the boundary. A larger repeat or a further search may find a weaker cut. Our energies of semiconductors' boundaries have no lab check, as we found no usable measurement in Si or Ge."}], "members": [{"member": "18.9°, Σ37 (610)[001] symmetric tilt boundary", "note": "The grains are distorted even in their middles (an atom's neighbours lie up to 0.14 Å from their places), so the two boundaries interact. ", "r²SCAN": 1.76, "HSE06": 1.72, "PBEsol": 1.61}, {"member": "22.6°, Σ13 (510)[001] symmetric tilt boundary", "note": "The grains are distorted even in their middles (an atom's neighbours lie up to 0.13 Å from their places), so the two boundaries interact. ", "r²SCAN": 1.64, "HSE06": 1.55, "PBEsol": 1.5}, {"member": "28.1°, Σ17 (410)[001] symmetric tilt boundary", "r²SCAN": 1.73, "HSE06": 1.64, "PBEsol": 1.6}, {"member": "36.9°, Σ5 (310)[001] symmetric tilt boundary", "r²SCAN": 2.01, "HSE06": 1.97, "PBEsol": 1.86}, {"member": "43.6°, Σ29 (520)[001] symmetric tilt boundary", "note": "The grains are distorted even in their middles (an atom's neighbours lie up to 0.14 Å from their places), so the two boundaries interact. ", "r²SCAN": 1.87, "HSE06": 1.82, "PBEsol": 1.7}, {"member": "53.1°, Σ5 (210)[001] symmetric tilt boundary", "r²SCAN": 1.96, "HSE06": 1.94, "PBEsol": 1.79}, {"member": "61.9°, Σ17 (530)[001] symmetric tilt boundary", "r²SCAN": 1.84, "HSE06": 1.85, "PBEsol": 1.7}, {"member": "67.4°, Σ13 (320)[001] symmetric tilt boundary", "r²SCAN": 1.81, "HSE06": 1.74, "PBEsol": 1.68}, {"member": "73.7°, Σ25 (430)[001] symmetric tilt boundary", "note": "The grains are distorted even in their middles (an atom's neighbours lie up to 0.16 Å from their places), so the two boundaries interact. ", "r²SCAN": 1.81, "HSE06": 1.76, "PBEsol": 1.66}], "agreement": {"margin": 0.04, "all methods": {"on_each_member's_sign": {"agree": 9, "disagree": 0}, "on_each_pair's_order": {"agree": 26, "disagree": 0, "too_close_to_tell": 10}}, "HSE06 against r²SCAN": {"on_each_member's_sign": {"agree": 9, "disagree": 0}, "on_each_pair's_order": {"agree": 28, "disagree": 0, "too_close_to_tell": 8}, "mean_difference": -0.0489, "mean_absolute_difference_as_percent_of_the_mean_size": 2.8, "mean_absolute_difference_in_changes_between_members_as_percent_of_their_mean_size": 28.1}, "PBEsol against r²SCAN": {"on_each_member's_sign": {"agree": 9, "disagree": 0}, "on_each_pair's_order": {"agree": 29, "disagree": 0, "too_close_to_tell": 7}, "mean_difference": -0.148, "mean_absolute_difference_as_percent_of_the_mean_size": 8.1, "mean_absolute_difference_in_changes_between_members_as_percent_of_their_mean_size": 12.8}}}, {"quantity": "the excess volume, in Å³/Å²", "methods_and_checks": [{"for": ["18.9°, Σ37 (610)[001] symmetric tilt boundary", "28.1°, Σ17 (410)[001] symmetric tilt boundary", "36.9°, Σ5 (310)[001] symmetric tilt boundary", "61.9°, Σ17 (530)[001] symmetric tilt boundary", "67.4°, Σ13 (320)[001] symmetric tilt boundary", "73.7°, Σ25 (430)[001] symmetric tilt boundary"], "about": "DFT at 0 K in the DFT code, on the lowest form that a search with potentials found, but for any that was set aside. r²SCAN relaxed it, and HSE06 and PBEsol are single points, scaled to their own bulk volumes. The parted faces keep the boundary's repeat, with no larger reconstruction, and may keep part of the boundary. A larger repeat or a further search may find a weaker cut. Our energies of semiconductors' boundaries have no lab check, as we found no usable measurement in Si or Ge."}, {"for": ["22.6°, Σ13 (510)[001] symmetric tilt boundary", "43.6°, Σ29 (520)[001] symmetric tilt boundary", "53.1°, Σ5 (210)[001] symmetric tilt boundary"], "about": "DFT at 0 K in the DFT code, on the lowest form that a search with potentials found, but for any that was set aside. r²SCAN relaxed it, and HSE06 and PBEsol are single points, scaled to their own bulk volumes. The parted faces keep the boundary's repeat, or a small multiple of it, with no larger reconstruction, and may keep part of the boundary. A larger repeat or a further search may find a weaker cut. Our energies of semiconductors' boundaries have no lab check, as we found no usable measurement in Si or Ge."}], "members": [{"member": "18.9°, Σ37 (610)[001] symmetric tilt boundary", "note": "The grains are distorted even in their middles (an atom's neighbours lie up to 0.14 Å from their places), so the two boundaries interact. ", "r²SCAN": 0.2}, {"member": "22.6°, Σ13 (510)[001] symmetric tilt boundary", "note": "The grains are distorted even in their middles (an atom's neighbours lie up to 0.13 Å from their places), so the two boundaries interact. ", "r²SCAN": 0.18}, {"member": "28.1°, Σ17 (410)[001] symmetric tilt boundary", "r²SCAN": 0.13}, {"member": "36.9°, Σ5 (310)[001] symmetric tilt boundary", "r²SCAN": 0.15}, {"member": "43.6°, Σ29 (520)[001] symmetric tilt boundary", "note": "The grains are distorted even in their middles (an atom's neighbours lie up to 0.14 Å from their places), so the two boundaries interact. ", "r²SCAN": 0.12}, {"member": "53.1°, Σ5 (210)[001] symmetric tilt boundary", "r²SCAN": 0.04}, {"member": "61.9°, Σ17 (530)[001] symmetric tilt boundary", "r²SCAN": 0.07}, {"member": "67.4°, Σ13 (320)[001] symmetric tilt boundary", "r²SCAN": 0.02}, {"member": "73.7°, Σ25 (430)[001] symmetric tilt boundary", "note": "The grains are distorted even in their middles (an atom's neighbours lie up to 0.16 Å from their places), so the two boundaries interact. ", "r²SCAN": 0.03}]}]}